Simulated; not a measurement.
{"series": "added HX (2.3 per nm², or 4 for each (1×1) cell of the unreconstructed face), on hydroxylated bixbyite In₂O₃(111), with 3.4 bridging OH per nm²", "what_changes": "the halogen X", "about": "These values are gathered from the members' own records, and the series may have further members that aren't given here. A pair of members is compared in the methods that have both. The methods disagree on it if two put it in opposite orders, each by more than any stated margin, and it's otherwise too close to tell if one is within that margin. Signs are counted likewise. A percentage is null where the mean size is within the margin. Agreement between methods doesn't show that they're right.", "quantities": [{"quantity": "the mean energy of HX(g) → HX(surface, split or whole), in eV", "methods_and_checks": ["r²SCAN+rVV10, on the lowest structures that a search on learned potentials and DFT's relaxations found. A mean or a change counts from the starting surface. RPBE, rev-vdW-DF2 and HSE06 are single points on the r²SCAN+rVV10 structures and lattice, and of those only rev-vdW-DF2 has dispersion. The cell keeps the untreated lattice, so a modified layer can be strained. Energies have no zero-point, thermal or spin–orbit terms, and none is a barrier. These values haven't been checked against measurements."], "members": [{"member": "F", "note": "Back bonds broken in the cell: 2 (2 of them to the starting surface's bridging OH, NHₓ or F). Added atoms that lie beneath a neighbour, other than H on N, O or a halogen: 0. Still whole: 0 of the 4 HF. Formed, and still on the surface: 2 H₂O (2 bonded to an atom of the surface).", "r²SCAN+rVV10": -1.59, "RPBE": -0.93, "rev-vdW-DF2": -1.32, "HSE06": -1.37}, {"member": "Cl", "note": "Back bonds broken in the cell: 5 (5 of them to the starting surface's bridging OH, NHₓ or F). Added atoms that lie beneath a neighbour, other than H on N, O or a halogen: 0. Still whole: 0 of the 4 HCl. New bonds among the surface's own atoms: 2 In–O. Formed, and still on the surface: 2 H₂O (2 bonded to an atom of the surface).", "r²SCAN+rVV10": -1.94, "RPBE": -1.06, "rev-vdW-DF2": -1.64, "HSE06": -1.65}], "agreement": {"margin": 0.03, "all methods": {"on_each_member's_sign": {"agree": 2, "disagree": 0}, "on_each_pair's_order": {"agree": 1, "disagree": 0}}, "RPBE against r²SCAN+rVV10": {"on_each_member's_sign": {"agree": 2, "disagree": 0}, "on_each_pair's_order": {"agree": 1, "disagree": 0}, "mean_difference": 0.77, "mean_absolute_difference_as_percent_of_the_mean_size": 43.6, "mean_absolute_difference_in_changes_between_members_as_percent_of_their_mean_size": 62.9}, "rev-vdW-DF2 against r²SCAN+rVV10": {"on_each_member's_sign": {"agree": 2, "disagree": 0}, "on_each_pair's_order": {"agree": 1, "disagree": 0}, "mean_difference": 0.285, "mean_absolute_difference_as_percent_of_the_mean_size": 16.1, "mean_absolute_difference_in_changes_between_members_as_percent_of_their_mean_size": 8.6}, "HSE06 against r²SCAN+rVV10": {"on_each_member's_sign": {"agree": 2, "disagree": 0}, "on_each_pair's_order": {"agree": 1, "disagree": 0}, "mean_difference": 0.255, "mean_absolute_difference_as_percent_of_the_mean_size": 14.4, "mean_absolute_difference_in_changes_between_members_as_percent_of_their_mean_size": 20.0}}}, {"quantity": "the rise of the vacuum level over the slab's inside, in eV", "methods_and_checks": ["r²SCAN+rVV10, on the lowest structures that a search on learned potentials and DFT's relaxations found. A mean or a change counts from the starting surface. RPBE, rev-vdW-DF2 and HSE06 are single points on the r²SCAN+rVV10 structures and lattice, and of those only rev-vdW-DF2 has dispersion. The cell keeps the untreated lattice, so a modified layer can be strained. Energies have no zero-point, thermal or spin–orbit terms, and none is a barrier. These values haven't been checked against measurements. A rebuilt layer's shift of levels depends on the structure that its search ended in, which all the methods share. In 76 such layers a second search moved it by a mean 22% (0.24 eV) in r²SCAN+rVV10, and by up to 2 eV, with a change of sign. It moved 78 plain overlayers' shifts by a mean 4%, and seven of those by 0.05 to 0.5 eV."], "members": [{"member": "F", "r²SCAN+rVV10": 1.16, "RPBE": 1.12, "rev-vdW-DF2": 1.1, "HSE06": 1.21}, {"member": "Cl", "r²SCAN+rVV10": 1.06, "RPBE": 1.04, "rev-vdW-DF2": 0.99, "HSE06": 1.11}], "agreement": {"margin": 0.03, "all methods": {"on_each_member's_sign": {"agree": 2, "disagree": 0}, "on_each_pair's_order": {"agree": 1, "disagree": 0}}, "RPBE against r²SCAN+rVV10": {"on_each_member's_sign": {"agree": 2, "disagree": 0}, "on_each_pair's_order": {"agree": 1, "disagree": 0}, "mean_difference": -0.03, "mean_absolute_difference_as_percent_of_the_mean_size": 2.7, "mean_absolute_difference_in_changes_between_members_as_percent_of_their_mean_size": 20.0}, "rev-vdW-DF2 against r²SCAN+rVV10": {"on_each_member's_sign": {"agree": 2, "disagree": 0}, "on_each_pair's_order": {"agree": 1, "disagree": 0}, "mean_difference": -0.065, "mean_absolute_difference_as_percent_of_the_mean_size": 5.9, "mean_absolute_difference_in_changes_between_members_as_percent_of_their_mean_size": 10.0}, "HSE06 against r²SCAN+rVV10": {"on_each_member's_sign": {"agree": 2, "disagree": 0}, "on_each_pair's_order": {"agree": 1, "disagree": 0}, "mean_difference": 0.05, "mean_absolute_difference_as_percent_of_the_mean_size": 4.5, "mean_absolute_difference_in_changes_between_members_as_percent_of_their_mean_size": 0.0}}}, {"quantity": "the energy to take off InX₃(g), in eV", "methods_and_checks": ["r²SCAN+rVV10. Each value is one local removal from the lowest structure that a search found, with ligands from within 5 Å. What stays behind was only relaxed, so a value is an upper bound, and can jump by several eV between members with the atom that was within reach and how well its hole heals. All the methods share those structures, so their agreement doesn't make such a jump a trend in etching. None has been checked against a measurement. RPBE, rev-vdW-DF2 and HSE06 are single points on the r²SCAN+rVV10 structures and lattice, and of those only rev-vdW-DF2 has dispersion. The cell keeps the untreated lattice, so a modified layer can be strained. Energies have no zero-point, thermal or spin–orbit terms, and none is a barrier."], "members": [{"member": "F", "note": "Bonds cut: 5 In–O and 2 In–F. It had 1 of its 3 ligands, and took 2 from other atoms.", "r²SCAN+rVV10": 7.04, "RPBE": 4.28, "rev-vdW-DF2": 5.97, "HSE06": 5.96}, {"member": "Cl", "note": "Bonds cut: 5 In–O and 4 In–Cl. It had 1 of its 3 ligands, and took 2 from other atoms.", "r²SCAN+rVV10": 6.38, "RPBE": 3.22, "rev-vdW-DF2": 5.33, "HSE06": 4.84}], "agreement": {"margin": 0.03, "all methods": {"on_each_member's_sign": {"agree": 2, "disagree": 0}, "on_each_pair's_order": {"agree": 1, "disagree": 0}}, "RPBE against r²SCAN+rVV10": {"on_each_member's_sign": {"agree": 2, "disagree": 0}, "on_each_pair's_order": {"agree": 1, "disagree": 0}, "mean_difference": -2.96, "mean_absolute_difference_as_percent_of_the_mean_size": 44.1, "mean_absolute_difference_in_changes_between_members_as_percent_of_their_mean_size": 60.6}, "rev-vdW-DF2 against r²SCAN+rVV10": {"on_each_member's_sign": {"agree": 2, "disagree": 0}, "on_each_pair's_order": {"agree": 1, "disagree": 0}, "mean_difference": -1.06, "mean_absolute_difference_as_percent_of_the_mean_size": 15.8, "mean_absolute_difference_in_changes_between_members_as_percent_of_their_mean_size": 3.0}, "HSE06 against r²SCAN+rVV10": {"on_each_member's_sign": {"agree": 2, "disagree": 0}, "on_each_pair's_order": {"agree": 1, "disagree": 0}, "mean_difference": -1.31, "mean_absolute_difference_as_percent_of_the_mean_size": 19.5, "mean_absolute_difference_in_changes_between_members_as_percent_of_their_mean_size": 69.7}}}, {"quantity": "the energy to take off H₂O(g), in eV", "methods_and_checks": ["r²SCAN+rVV10. Each value is one local removal from the lowest structure that a search found, with ligands from within 5 Å. What stays behind was only relaxed, so a value is an upper bound, and can jump by several eV between members with the atom that was within reach and how well its hole heals. All the methods share those structures, so their agreement doesn't make such a jump a trend in etching. None has been checked against a measurement. RPBE, rev-vdW-DF2 and HSE06 are single points on the r²SCAN+rVV10 structures and lattice, and of those only rev-vdW-DF2 has dispersion. The cell keeps the untreated lattice, so a modified layer can be strained. Energies have no zero-point, thermal or spin–orbit terms, and none is a barrier."], "members": [{"member": "F", "note": "Bonds cut: 3 In–O and 1 O–H. It had 1 of its 2 ligands, and took 1 from other atoms.", "r²SCAN+rVV10": 1.38, "RPBE": 0.67, "rev-vdW-DF2": 1.16, "HSE06": 1.14}, {"member": "Cl", "note": "Bonds cut: 1 In–O. It had 2 of its 2 ligands already.", "r²SCAN+rVV10": 1.03, "RPBE": 0.33, "rev-vdW-DF2": 0.83, "HSE06": 0.74}], "agreement": {"margin": 0.03, "all methods": {"on_each_member's_sign": {"agree": 2, "disagree": 0}, "on_each_pair's_order": {"agree": 1, "disagree": 0}}, "RPBE against r²SCAN+rVV10": {"on_each_member's_sign": {"agree": 2, "disagree": 0}, "on_each_pair's_order": {"agree": 1, "disagree": 0}, "mean_difference": -0.705, "mean_absolute_difference_as_percent_of_the_mean_size": 58.5, "mean_absolute_difference_in_changes_between_members_as_percent_of_their_mean_size": 2.9}, "rev-vdW-DF2 against r²SCAN+rVV10": {"on_each_member's_sign": {"agree": 2, "disagree": 0}, "on_each_pair's_order": {"agree": 1, "disagree": 0}, "mean_difference": -0.21, "mean_absolute_difference_as_percent_of_the_mean_size": 17.4, "mean_absolute_difference_in_changes_between_members_as_percent_of_their_mean_size": 5.7}, "HSE06 against r²SCAN+rVV10": {"on_each_member's_sign": {"agree": 2, "disagree": 0}, "on_each_pair's_order": {"agree": 1, "disagree": 0}, "mean_difference": -0.265, "mean_absolute_difference_as_percent_of_the_mean_size": 22.0, "mean_absolute_difference_in_changes_between_members_as_percent_of_their_mean_size": 14.3}}}]}